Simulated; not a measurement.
{"series": "The size of O on a site of C in crystals with a gap, at the charge +2", "what_changes": "the host", "about": "These values are gathered from the members' own records, and the series may have further members that aren't given here. A pair of members is compared in the methods that have both. The methods disagree on it if two put it in opposite orders, each by more than any stated margin, and it's otherwise too close to tell if one is within that margin. Signs are counted likewise. A percentage is null where the mean size is within the margin. Agreement between methods doesn't show that they're right.", "quantities": [{"quantity": "the relaxation volume with the Fermi level tied to the conduction band's edge, in Å³", "methods_and_checks": ["Plane-wave PAW DFT, from supercells' stresses, with each method on its own lattice. Against measurements, and as a share of their mean size, HSE06 missed the volumes of 12 dopants in Si, Ge, GaAs and diamond by 20% on average, the pressure shifts of 16 levels in Si, Ge, GaAs and InP by 19%, and the traceless dipoles of 6 defects in Si and diamond by 26%, with every clear sign right. Most of those levels' shifts are largely the band's own. No other host was checked, and so no oxide or nitride."], "members": [{"member": "3C-SiC", "HSE06": -2.4, "DD-r²SCAN": -2.3, "r²SCAN": -2.1}, {"member": "4H-SiC", "HSE06": -0.7, "DD-r²SCAN": -0.6, "r²SCAN": -0.5}], "agreement": {"margin": 0.7, "all methods": {"on_each_member's_sign": {"agree": 1, "disagree": 0, "too_close_to_tell": 1}, "on_each_pair's_order": {"agree": 1, "disagree": 0}}, "DD-r²SCAN against HSE06": {"on_each_member's_sign": {"agree": 1, "disagree": 0, "too_close_to_tell": 1}, "on_each_pair's_order": {"agree": 1, "disagree": 0}, "mean_difference": 0.1, "mean_absolute_difference_as_percent_of_the_mean_size": 6.5, "mean_absolute_difference_in_changes_between_members_as_percent_of_their_mean_size": 0.0}, "r²SCAN against HSE06": {"on_each_member's_sign": {"agree": 1, "disagree": 0, "too_close_to_tell": 1}, "on_each_pair's_order": {"agree": 1, "disagree": 0}, "mean_difference": 0.25, "mean_absolute_difference_as_percent_of_the_mean_size": 16.1, "mean_absolute_difference_in_changes_between_members_as_percent_of_their_mean_size": 5.9}}}]}